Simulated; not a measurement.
{"formula": "LiRaZr2F11", "space_group": "I4/m", "property": "orbital make-up of the electronic states", "method": {"name": "r²SCAN, with Löwdin's projections of the states", "program": "our DFT code", "known_error": "In our tests on 61 crystals, our DFT code and VASP agreed within 0.05 eV on a centre and 1 point on a share nine times in ten, but another choice of orbitals often changes a share by 10 to 60% of itself, and typically moves a centre by 0.1 eV, or by 0.3 for an early metal's d and 0.7 for a metal's p."}, "notes": ["Our DFT code projects the states on free atoms' orbitals, made orthogonal by Löwdin's method, and our own script averages over energy, so counts and shares are approximate.", "A shell's centre is the mean energy of the middle 80% of its filled states, over all its element's atoms, and its marks are the means around their 10% and 90% points. Its count includes its share of the bonds, so a formally empty shell has one too.", "What a shell has below the lowest energy that is counted, as in the 2s bands of N, O and F, is left out, so its count can be short.", "Energies are from the valence-band top, and states are counted down to −12 eV. A shell may have gaps between its marks, so its centre is a mean and needn't be a level. Weight in a distant band can pull a mark far out, and the centre too.", "The shares of the highest filled and the lowest empty state are means over any states that are degenerate with them. Those within 0.3 eV can differ, since a flatter band nearby can outweigh that state.", "The rest of the states lies in shells that aren't named, such as most elements' outer s, or in no orbital, as between the atoms. Most metals' empty p shells aren't projected on, so their neighbours' counts and shares take in part of that weight.", "The empty d shell of Ra is projected on for the shares, and not for the counts.", "The d shell of Ra is wide enough to take in part of the neighbours' states, so its weight in the filled states can be too high.", "The values leave out spin–orbit coupling.", "The remaining notes are on the crystal's structure and ground state.", "Nearly all the compounds of Ra from which the hull is built are copies of like elements' compounds, so a missing competing phase is likelier than usual.", "The gap of a halide in r²SCAN is typically 25 to 35% too narrow, by our tests."], "values": {"filled_shells": {"Zr 4d": {"electrons_per_atom": 1.5, "centre_eV": -2.87, "lower_mark_eV": -3.7, "upper_mark_eV": -1.4}, "F 2p": {"electrons_per_atom": 5.6, "centre_eV": -1.5, "lower_mark_eV": -3.3, "upper_mark_eV": -0.3}}, "shares_within_0.3_eV_of_the_valence_band_top_percent": {"F 2p": 99, "the rest": 1}, "shares_within_0.3_eV_of_the_conduction_band_bottom_percent": {"Zr 4d": 87, "F 2p": 11, "the rest": 3}, "shares_of_the_highest_filled_state_percent": {"F 2p": 99}, "shares_of_the_lowest_empty_state_percent": {"Zr 4d": 91, "F 2p": 7, "the rest": 2}}, "structure": {"cell": {"a": 8.251, "c": 11.426}, "sites": [["Li", "4d", 0, 0.5, 0.25], ["Ra", "4e", 0, 0, 0.1949], ["Zr", "8h", 0.2149, 0.3663, 0], ["F", "4c", 0, 0.5, 0], ["F", "8h", 0.1251, 0.8137, 0], ["F", "16i", 0.0748, 0.2049, 0.3969], ["F", "16i", 0.1126, 0.331, 0.1628]], "relaxed_in": "r²SCAN", "starting_structure": "a guess, made by putting other elements into another crystal's structure, with its cell estimated from like compounds, by learned potentials and a fit to DFT's volumes"}, "ground_state": {"method": "r²SCAN", "program": "our DFT code", "energy_above_hull_meV_per_atom": 0, "magnetic_order": "none"}, "run_times": {"this_property": ["Our DFT code, r²SCAN single point with density of states, 2 runs (30 atoms, 5×5×5 k-mesh, 10×10×10 k-mesh for the density of states): 1.9 to 2.3 min each on 16 vCPUs (Intel Xeon).", "Of these, the runs added for the analysis of the shells (methods run: r²SCAN) used 37 vCPU-minutes.", "Of these, the runs added for the analysis of the band edges (methods run: r²SCAN) used 31 vCPU-minutes.", "A calculation may also rest on runs that weren't added for it."]}}